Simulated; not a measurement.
{"title": "Ordered monolayers of R–COOH (R = octyl) on bare Ni(111)", "method": "Plane-wave PAW DFT in VASP 6.6.1, at 0 K with no vibrations. rev-vdW-DF2 relaxed the structures, and r²SCAN+rVV10, optB88-vdW and BEEF-vdW are single points on those. The three vdW-DFs use VASP's recommended PAW datasets at 500 eV, and r²SCAN+rVV10 harder ones at 600 eV. The single points have real-space projectors, a dipole correction and on a metal a finer mesh of k-points than the relaxations. Smearing is Gaussian, of 0.15 eV on a metal and otherwise 0.03, and energies are extrapolated to none. At each density, rigid molecules with extended chains were packed from random starts, the learned potential PET-MAD-S with D3 relaxed and varied the best of those, and DFT relaxed the lowest few. The free molecule is the lowest of up to four conformers, with its chain extended. The face is a ferromagnet, with collinear spins.", "known_errors": "This kind of calculation missed our marks against measured monolayers, each of which was compared at its measured density, or else at the one with the lowest energy per molecule. For 33 layers the change of work function was off by 0.5 to 0.6 eV (69 to 87%, by the functional), mostly too negative, which is about as poor as guessing one value. Only 8 of those were measured from a clean face, and there rev-vdW-DF2 was off by 0.4 eV (56%). The tilts of 22 were off by 23° (109%), mostly too large. The thicknesses of 13 were off by 18%, and the densities of 18 by 19%, both mostly too small. The energies are unchecked. A second, harder search of 55 random layers found a packing over 0.1 eV lower for 3 of them, by up to 0.3 eV (16%). It moved their changes of work function, which depend strongly on the packing, by about 0.14 eV (12%) on average, and by up to 1.6 eV. Finer k-points moved 16 layers' energies by at most 0.02 eV (0.3% on average). The layer is a perfect crystal with at most three molecules in its cell, on a flat face. So small a cell can space the heads unevenly, which overstates a layer's crowding. A real layer has disordered chains, domains and pinholes, and may rebuild the face, as thiolates do on Cu, Ag and Au by binding adatoms. The search started from the stated form of the head, with acidic protons free to move, so another form may be lower. No barrier to forming the layer, or to its falling apart, was calculated. The energies leave out the entropy that a gas loses on binding, and any solvent, so they don't by themselves say which density forms. ", "face": {"name": "bare Ni(111)", "made": "The slab was cut from the bulk crystal, with 4 atomic layers. The lowest 2 are held at the bulk's places. It keeps the lattice constants of r²SCAN+rVV10, and was relaxed again in each layer's own cell."}, "molecule": {"formula": "C₉H₁₈O₂", "smiles": "OC(=O)CCCCCCCC", "R": "octyl"}, "equation": "R–COOH → RCOO* + ½ H₂", "notation": "* marks what is on the face, and a negative energy is downhill from the clean face and the gas. A tilt is from the face's normal, and the thickness runs from the clean face's highest atom to each molecule's highest, both other than H, and is averaged over the cell's molecules. The change of work function is that of the vacuum level over the face, against that under the slab. The change of moment is the whole cell's spin less the clean slab's, and is uncertain by about 0.2 μB, a third of a thiolate's.", "layers": [{"molecules_per_nm²": 5.5, "area_per_molecule_Å²": 18.2, "molecules_in_the_cell": 2, "k_points": "5×10, and 4×7 in r²SCAN+rVV10", "energy_of_the_equation_per_molecule_eV": {"rev-vdW-DF2": -1.4, "r²SCAN+rVV10": -1.76, "optB88-vdW": -1.8, "BEEF-vdW": -0.92}, "energy_per_area_in_rev-vdW-DF2_eV_per_nm²": -7.7, "change_of_work_function_eV": {"rev-vdW-DF2": -1.55, "r²SCAN+rVV10": -1.4, "optB88-vdW": -1.49, "BEEF-vdW": -1.34}, "change_of_moment_per_molecule_μB": {"rev-vdW-DF2": 0.2, "r²SCAN+rVV10": 0.0, "optB88-vdW": 0.1, "BEEF-vdW": 0.2}, "work_function_of_the_clean_slab_eV": {"rev-vdW-DF2": 5.38, "r²SCAN+rVV10": 5.02, "optB88-vdW": 5.39, "BEEF-vdW": 5.28}, "tilt_of_each_tail_degrees": [21, 24], "thickness_Å": 12.1, "gauche_bonds_within_the_cell's_tails": 0, "each_molecule's_bonds_to_the_face_Å": ["O–Ni 1.93, O–Ni 1.95", "O–Ni 1.94, O–Ni 1.96"], "packings_relaxed_with_the_potential": 80, "DFT's_other_packings_above_it_eV_per_molecule": [0.01, 0.02]}, {"molecules_per_nm²": 4.81, "area_per_molecule_Å²": 20.8, "molecules_in_the_cell": 1, "k_points": "8×10, and 6×7 in r²SCAN+rVV10", "energy_of_the_equation_per_molecule_eV": {"rev-vdW-DF2": -1.47, "r²SCAN+rVV10": -1.77, "optB88-vdW": -1.87, "BEEF-vdW": -1.16}, "energy_per_area_in_rev-vdW-DF2_eV_per_nm²": -7.1, "change_of_work_function_eV": {"rev-vdW-DF2": -1.54, "r²SCAN+rVV10": -1.4, "optB88-vdW": -1.45, "BEEF-vdW": -1.34}, "change_of_moment_per_molecule_μB": {"rev-vdW-DF2": 0.2, "r²SCAN+rVV10": 0.0, "optB88-vdW": 0.2, "BEEF-vdW": 0.2}, "work_function_of_the_clean_slab_eV": {"rev-vdW-DF2": 5.36, "r²SCAN+rVV10": 5.0, "optB88-vdW": 5.38, "BEEF-vdW": 5.27}, "tilt_of_each_tail_degrees": [31], "thickness_Å": 11.6, "gauche_bonds_within_the_cell's_tails": 0, "each_molecule's_bonds_to_the_face_Å": ["O–Ni 1.94, O–Ni 1.95"], "packings_relaxed_with_the_potential": 70, "DFT's_other_packings_above_it_eV_per_molecule": [0.09, 0.09]}, {"molecules_per_nm²": 3.85, "area_per_molecule_Å²": 26.0, "molecules_in_the_cell": 1, "k_points": "7×10, and 5×8 in r²SCAN+rVV10", "energy_of_the_equation_per_molecule_eV": {"rev-vdW-DF2": -1.47, "r²SCAN+rVV10": -1.78, "optB88-vdW": -1.84, "BEEF-vdW": -1.19}, "energy_per_area_in_rev-vdW-DF2_eV_per_nm²": -5.6, "change_of_work_function_eV": {"rev-vdW-DF2": -1.39, "r²SCAN+rVV10": -1.31, "optB88-vdW": -1.33, "BEEF-vdW": -1.19}, "change_of_moment_per_molecule_μB": {"rev-vdW-DF2": 0.1, "r²SCAN+rVV10": 0.2, "optB88-vdW": 0.1, "BEEF-vdW": 0.2}, "work_function_of_the_clean_slab_eV": {"rev-vdW-DF2": 5.37, "r²SCAN+rVV10": 5.03, "optB88-vdW": 5.39, "BEEF-vdW": 5.28}, "tilt_of_each_tail_degrees": [46], "thickness_Å": 10.0, "gauche_bonds_within_the_cell's_tails": 0, "each_molecule's_bonds_to_the_face_Å": ["O–Ni 1.94, O–Ni 1.94"], "packings_relaxed_with_the_potential": 71, "DFT's_other_packings_above_it_eV_per_molecule": [0.03, 0.05]}], "between_the_densities": {"molecules_per_nm²_with_the_lowest_energy_per_molecule": {"rev-vdW-DF2": 4.81, "r²SCAN+rVV10": 3.85, "optB88-vdW": 4.81, "BEEF-vdW": 3.85}, "one_density_is_within_0.05_eV_of_the_lowest_in_every_method": true, "energy_of_each_added_molecule_eV": {"from 3.85 to 4.81 per nm²": {"rev-vdW-DF2": -1.5, "r²SCAN+rVV10": -1.7, "optB88-vdW": -2.0, "BEEF-vdW": -1.1}, "from 4.81 to 5.50 per nm²": {"rev-vdW-DF2": -0.9, "r²SCAN+rVV10": -1.7, "optB88-vdW": -1.3, "BEEF-vdW": 0.8}}, "note": "An added molecule's energy is a small difference between two layers, which magnifies their errors several times."}, "structure_of_one_layer": {"molecules_per_nm²": 4.81, "cell_Å": [[-4.901, 0.0, 0.0], [0.0, -4.244, 0.0], [0.0, 0.0, 36.0]], "atoms_Å": ["Ni -2.45 -2.83 1.00 held", "Ni -1.23 -3.54 3.00 held", "Ni -4.89 -0.01 5.01", "Ni -3.69 -0.71 7.14", "Ni 0.00 -2.83 1.00 held", "Ni -3.68 -3.54 3.00 held", "Ni -2.47 0.01 5.06", "Ni -1.22 -0.71 6.96", "Ni -1.23 -0.71 1.00 held", "Ni 0.00 -1.41 3.00 held", "Ni -3.66 -2.11 5.03", "Ni -2.42 -2.83 7.11", "Ni -3.68 -0.71 1.00 held", "Ni -2.45 -1.41 3.00 held", "Ni -1.23 -2.13 5.00", "Ni -4.90 -2.84 6.95", "O -3.83 -0.94 9.07", "C -3.11 -1.84 9.64", "O -2.32 -2.63 9.04", "C -3.27 -2.01 11.14", "C -2.00 -2.43 11.87", "C -2.28 -2.80 13.33", "C -1.04 -3.20 14.12", "C -1.35 -3.63 15.55", "C -0.12 -4.04 16.37", "C -0.47 -4.51 17.78", "C 0.75 -4.93 18.60", "H -3.69 -1.08 11.55", "H -4.04 -2.79 11.26", "H -1.55 -3.29 11.34", "H -1.26 -1.61 11.82", "H -3.01 -3.63 13.36", "H -2.78 -1.95 13.84", "H -0.32 -2.35 14.14", "H -0.52 -4.03 13.60", "H -1.88 -2.80 16.07", "H -2.07 -4.47 15.53", "H 0.41 -4.85 15.84", "H 0.58 -3.19 16.42", "H -1.01 -3.70 18.31", "H -1.18 -5.35 17.71", "H 1.45 -4.09 18.73", "H 1.29 -5.75 18.10", "H 0.46 -5.28 19.60"]}, "run_times": ["rev-vdW-DF2 relaxation of a molecule in VASP, with the learned potential PET-MAD-S choosing the steps, 2 runs (29 atoms): 282 to 550 s each on 32 vCPUs (AMD EPYC, Intel Xeon).", "single points of a molecule in VASP, in rev-vdW-DF2, optB88-vdW, BEEF-vdW (29 atoms): 417 s on 32 vCPUs (AMD EPYC).", "single points of a molecule in VASP, in r²SCAN+rVV10 (29 atoms): 352 s on 32 vCPUs (AMD EPYC).", "rev-vdW-DF2 relaxation of a molecule in VASP, with the learned potential PET-MAD-S choosing the steps (2 atoms): 160 s on 8 vCPUs (AMD EPYC).", "single points of a molecule in VASP, in rev-vdW-DF2, optB88-vdW, BEEF-vdW (2 atoms): 206 s on 8 vCPUs (AMD EPYC).", "single points of a molecule in VASP, in r²SCAN+rVV10 (2 atoms): 183 s on 8 vCPUs (AMD EPYC).", "search over packings with the learned potential PET-MAD-S and D3 (84 atoms): 371 s on 32 vCPUs (Intel Xeon).", "rev-vdW-DF2 relaxation in VASP, with the learned potential PET-MAD-S choosing the steps, 3 runs (84 atoms): 9,459 to 18,796 s each on 32 vCPUs (AMD EPYC, Intel Xeon).", "rev-vdW-DF2 relaxation in VASP, with the learned potential PET-MAD-S choosing the steps, 13 runs (16 to 48 atoms): 904 to 16,393 s each on 16 vCPUs (AMD EPYC, Intel Xeon).", "single points in VASP, in rev-vdW-DF2, optB88-vdW, BEEF-vdW, with spin, 8 runs (16 to 84 atoms): 1,719 to 7,001 s each on 32 vCPUs (AMD EPYC, Intel Xeon).", "single points in VASP, in r²SCAN+rVV10, with spin, 6 runs (16 to 84 atoms): 4,195 to 17,779 s each on 32 vCPUs (AMD EPYC, Intel Xeon).", "search over packings with the learned potential PET-MAD-S and D3, 2 runs (44 to 48 atoms): 149 to 255 s each on 16 vCPUs (Intel Xeon)."]}